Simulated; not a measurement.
{"material": "P4/nmm NaMgAs(001) on Fm-3m PbSe(100)", "family": "junctions of semiconductors and insulators", "design": {"substrate": "PbSe", "film": "NaMgAs", "fit": 1}, "method": "One abrupt interface between two stoichiometric slabs in vacuum, at 0 K, with the film strained to the substrate. Indices are on the axes of each space group's standard setting. Each crystal was relaxed beforehand in r²SCAN+rVV10 in VASP. The learned potential PET-MAD ranked its faces and endings, and with D3 chose the arrangement, and but for magnetic metals and some other magnets set the film's thinning and inner displacements and each slab's far face, which DFT holds as they are. r²SCAN+rVV10 in our DFT code (PAW, 480 eV, dipole correction) relaxed up to 6 Å on each side of the interface, and the same atoms of each slab alone, for up to three pairs of endings. The values are those of the pair with the highest work of separation less the cost of its two cuts, which is the potential's less what the bare slabs gain in DFT. Band edges are those of the unstrained bulk crystals in HSE06, plus any spin–orbit shift, lined up by the atoms' potentials in each slab's middle, and followed to the interface along any field there. The spin–orbit shifts of PbSe are HSE06's own, on that build. They're how far the whole zone's edges move, against the mean potential, when the coupling is turned on. The spin–orbit shifts of NaMgAs are from r²SCAN in VASP.", "check_against_measurements": {"summary": "The valence offsets were compared with published measurements on 103 pairs, whatever face was measured, and the conduction offsets on 40, many of them derived from measured gaps. They were 0.91 and 0.93 eV off (root mean square). Half of the valence offsets were within 0.38 eV, but 19 missed by over 1 eV, and the worst by 3.9 eV. Sorted afterwards, those with a face that is said to be made neutral by a partly filled plane, or with a warning of a field, did no better than predicting no change, and those with a gap of over 6 eV were about 1.2 eV off. The work and the dipole are unchecked. About a fifth of the library was added after this comparison: most of its magnets, ordered alloys and semimetals, every crystal of over 24 atoms, and those with Pr, Nd or a noble gas.", "properties": {"valence offset": {"bar": "missed, with a mean error in a change of 0.92 eV, against a bar of 0.35 and 1.76 for predicting no change", "least_change_taken_as_resolved": "0.95 eV"}, "conduction offset": {"bar": "missed, with a mean error in a change of 0.70 eV, against a bar of 0.35 and 1.42 for predicting no change", "least_change_taken_as_resolved": "0.95 eV"}}}, "known_limit": "Our DFT code often warns that a k-mesh, which is shifted off Γ, lacks the crystal's symmetry. For 107 bulk crystals with that warning, the HSE06 gaps were within 0.1 eV of VASP's. Its effect on the slabs is untested.", "warnings": ["Nothing tests how far the two crystals would react in time, or whether this interface could be grown. Other faces, endings or oxygen contents can give very different values."], "caution": "Some of these results are doubtful; see the notes after them.", "substrate": {"formula": "PbSe", "space_group": "Fm-3m", "lattice_lengths_A": [6.145, 6.145, 6.145], "face": "(100)", "cells_in_the_ending": 1, "outer_planes_before_relaxing": "PbSe, PbSe at 3.1 Å", "on_the_relaxed_bare_face": "each element's outermost atom lies at a depth of 0.0 Å for Se and 0.0 Å for Pb", "hse06_gap_eV": 0.15, "r2scan_rvv10_gap_without_spin_orbit_coupling_eV": 0.57, "spin_orbit_coupling_included": true, "bare_ionisation_energy_eV": 4.46, "bare_electron_affinity_eV": 4.3}, "film": {"formula": "NaMgAs", "space_group": "P4/nmm", "lattice_lengths_A": [4.365, 4.365, 7.084], "face": "(001)", "cells_in_the_ending": 1, "outer_planes_before_relaxing": "Na, As at 1.0 Å, Mg₂ at 2.6 Å", "on_the_relaxed_bare_face": "each element's outermost atom lies at a depth of 0.0 Å for Na, 0.9 Å for As and 2.5 Å for Mg", "note": "The lattice lengths are the unstrained crystal's, and the bare levels the strained film's.", "hse06_gap_eV": 1.76, "r2scan_rvv10_gap_without_spin_orbit_coupling_eV": 1.73, "spin_orbit_coupling_included": true, "bare_ionisation_energy_eV": 3.16, "bare_electron_affinity_eV": 1.41}, "fit": "1 cell of NaMgAs(001) on 1 of PbSe(100), with [010] along [011], in 18.9 Å² and 34 atoms; the film is strained by −0.5% and −0.5% in the plane and +0.4% along its normal", "values": {"valence_offset_eV": -0.36, "conduction_offset_eV": 1.25, "work_of_separation_J_per_m2": 0.68, "shortest_distance_across_A": 2.75, "interface_dipole_eV": -1.65, "alignment": "straddling (type I), with the lower conduction edge in PbSe and the higher valence edge in PbSe"}, "standard_errors": {}, "definitions": {"valence_offset_eV": "The film's valence edge less the substrate's.", "conduction_offset_eV": "The film's conduction edge less the substrate's.", "work_of_separation_J_per_m2": "The energy to part the interface into two relaxed slabs, with the film still strained.", "shortest_distance_across_A": "The shortest distance between an atom of the substrate and one of the film.", "interface_dipole_eV": "How far joining raises the film's levels against the substrate's, from where a common vacuum level puts them."}, "search": ["the learned potential PET-MAD, with D3's dispersion, relaxed 32 placings, and has a work of separation of 0.76 J/m² for this one", "PbSe ends, before relaxing and in one cell of its face, in PbSe, PbSe at 3.1 Å", "NaMgAs ends, before relaxing and in one cell of its face, in Na, As at 1.0 Å, Mg₂ at 2.6 Å"], "other_endings": [], "bonding": "shortest distance across 2.75 Å (Na–Se, the film's atom first); contacts within 1.17 times their covalent radii and 0.7 Å of both atoms' shortest: Na–Se 5.3 per nm² at 2.75 Å", "structure": {"cell_A": [[4.345, 0.0, 0.0], [0.0, 4.345, 0.0], [0.0, 0.0, 57.6]], "symbols": "Pb Se Pb Se Pb Se Pb Se Pb Se Pb Se Pb Se Pb Se Na As Mg Mg As Na Na As Mg Mg As Na Na As Mg Mg As Na", "substrate_atoms": 16, "positions_from_the_learned_potential_A": [[2.17, 2.17, 7.24], [4.34, 4.34, 7.22], [4.34, 4.34, 10.11], [2.17, 2.17, 10.12], [2.17, 2.17, 13.32], [0.0, 0.0, 13.32], [0.0, 0.0, 16.4], [2.17, 2.17, 16.4], [2.17, 2.17, 19.47], [0.0, 0.0, 19.47], [0.0, 0.0, 22.54], [2.17, 2.17, 22.54], [2.16, 2.15, 25.64], [4.33, 4.32, 25.69], [4.32, 4.31, 28.79], [2.16, 2.15, 28.59], [4.32, 4.28, 50.38], [2.14, 2.1, 49.46], [2.14, 4.27, 47.9], [4.31, 2.1, 47.9], [4.31, 4.28, 46.36], [2.15, 2.1, 45.35], [4.32, 4.27, 43.44], [2.15, 2.1, 42.39], [2.15, 4.27, 40.84], [4.32, 2.1, 40.84], [4.32, 4.27, 39.28], [2.15, 2.1, 38.24], [4.32, 4.27, 36.32], [2.14, 2.1, 35.29], [2.14, 4.28, 33.76], [4.31, 2.1, 33.76], [4.31, 4.28, 32.2], [2.12, 2.11, 31.33]], "relaxed_positions_A": [[2.17, 2.17, 7.24], [4.34, 4.34, 7.22], [4.34, 4.34, 10.11], [2.17, 2.17, 10.12], [2.17, 2.17, 13.32], [0.0, 0.0, 13.32], [0.0, 0.0, 16.4], [2.17, 2.17, 16.4], [2.17, 2.17, 19.47], [0.0, 0.0, 19.47], [0.0, 0.0, 22.54], [2.17, 2.17, 22.54], [2.17, 2.16, 25.62], [4.34, 4.33, 25.68], [4.33, 4.31, 28.72], [2.17, 2.16, 28.57], [4.31, 4.29, 50.47], [2.14, 2.11, 49.55], [2.13, 4.28, 47.98], [4.31, 2.11, 47.98], [4.31, 4.29, 46.45], [2.14, 2.11, 45.44], [4.31, 4.28, 43.52], [2.14, 2.11, 42.47], [2.14, 4.28, 40.92], [4.32, 2.11, 40.92], [4.31, 4.28, 39.37], [2.14, 2.11, 38.32], [4.31, 4.28, 36.41], [2.14, 2.11, 35.36], [2.14, 4.29, 33.8], [4.31, 2.11, 33.8], [4.31, 4.29, 32.22], [2.14, 2.11, 31.32]], "largest_force_eV_per_A": 0.038}, "notes_on_the_results": {"warnings": ["Spin–orbit coupling may close or invert PbSe's gap, so its edges may be out by a few tenths of an eV.", "The comparison with measurements had no search of the whole zone, and took every spin–orbit shift from r²SCAN, so it doesn't test how the edges of PbSe are found here."]}, "run_times": ["structure search with the learned potential PET-MAD and D3 (34 atoms): 75 s on 16 vCPUs (AMD EPYC).", "r²SCAN+rVV10 potentials and edges of a bulk crystal in our DFT code, 2 runs (2 to 6 atoms): 4 s each on 16 vCPUs (AMD EPYC).", "HSE06 band edges of a bulk crystal in our DFT code, 2 runs (2 to 6 atoms): 6 to 12 s each on 16 vCPUs (AMD EPYC).", "r²SCAN+rVV10 relaxation of a slab in our DFT code, 3 runs (16 to 34 atoms): 26 to 84 s each on 16 vCPUs (AMD EPYC, Intel Xeon).", "r²SCAN+rVV10 single point of a slab in our DFT code, 3 runs (16 to 34 atoms): 12 to 38 s each on 16 vCPUs (AMD EPYC, Intel Xeon).", "HSE06 band edges of PbSe, at listed points and over the zone, in our DFT code (2 atoms): 9 s on 16 vCPUs (Intel Xeon).", "HSE06 band edges of PbSe over the zone, without and with spin–orbit coupling, each started from r²SCAN, in our DFT code (2 atoms): 41 s on 16 vCPUs (Intel Xeon).", "HSE06 band edges of NaMgAs, at listed points and over the zone, in our DFT code (6 atoms): 10 s on 16 vCPUs (AMD EPYC)."]}